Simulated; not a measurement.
{"formula": "Ca5As2", "space_group": "P-1", "property": "Bader charges", "method": {"name": "r²SCAN+rVV10, with Bader's analysis of the density", "program": "our DFT code", "known_error": "In our tests on over 100 crystals, our DFT code's and VASP's mean charges of an element differed by 0.01 e in the median, and by about 0.3 e at most, in perchlorates, where our DFT code's match a calculation with all the electrons."}, "notes": ["Sites are numbered by element in the order of the structure's list, and are given only where an element's atoms differ by 0.05 e or more.", "A Bader charge is not an oxidation state: in a salt it's usually smaller, and in an alloy it also counts how the atoms share the space.", "Our own script averages the atoms' charges, and gives any maximum of the density on a bond between two like atoms of a non-metal or metalloid to those atoms.", "Electrons between the atoms, as in an electride, count as an atom's unless the density has a maximum there."], "caution": "The crystal's structure or ground state is in some doubt; see the notes after the results.", "structure": {"cell": {"a": 6.766, "b": 7.729, "c": 8.631, "alpha": 96.2, "beta": 109.46, "gamma": 90.17}, "sites": [["Ca", "2i", 0.0032, 0.4213, 0.1939], ["Ca", "2i", 0.1896, 0.9093, 0.177], ["Ca", "2i", 0.2007, 0.1769, 0.5669], ["Ca", "2i", 0.3656, 0.6915, 0.5669], ["Ca", "2i", 0.412, 0.2553, 0.0048], ["As", "2i", 0.2014, 0.9165, 0.8024], ["As", "2i", 0.4313, 0.5866, 0.2304]], "relaxed_in": "r²SCAN+rVV10", "starting_structure": "a guess, made by putting other elements into a known structure and scaling its cell"}, "values": {"mean_charges_e": {"Ca": 1.12, "As": -2.3}, "charges_of_unlike_sites_e": {"Ca1": 1.12, "Ca2": 1.13, "Ca3": 0.88, "Ca4": 1.19, "Ca5": 1.28}, "mean_basin_volumes_Å3": {"Ca": 20.3, "As": 46.2}, "electrons_outside_the_atoms_per_formula_unit": 0.98}, "ground_state": {"method": "r²SCAN+rVV10", "program": "our DFT code", "energy_above_hull_meV_per_atom": 73, "magnetic_order": "antiferromagnetic"}, "notes_on_the_results": {"notes": ["The density has maxima away from the nuclei, whose 0.98 electrons per formula unit belong to no atom.", "The basins leave out 8% of the cell, where the density is under 0.001 electrons per bohr³ or belongs to no atom.", "The remaining notes are on the crystal's structure and ground state.", "The crystal's relaxation began in space group C2/c with 14 atoms in the primitive cell, and didn't keep that symmetry.", "Only some starts reach its moments, and DFT often gives such a metal moments that the real one lacks, so this one's may not be real.", "The ground state's bands, in r²SCAN+rVV10, touch or overlap only slightly, and that functional can close a real gap."]}, "run_times": {"this_property": ["Our DFT code, r²SCAN+rVV10 single point with Bader charges (14 atoms, 240 k-points, spin-polarised): 12 min on 16 vCPUs (Intel Xeon)."]}}